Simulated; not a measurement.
{"formula": "RaPbSi2O6", "space_group": "Cmcm", "property": "effective masses", "method": {"name": "r²SCAN without spin–orbit coupling or phonons, as the bare bands' conductivity masses, averaged over each edge's carriers at 300 K", "program": "The DFT code and BoltzTraP2 26.3.1"}, "notes": ["A carrier's mass is the harmonic mean over directions.", "The distance to the next band is the least at one k-point, among the states within 0.1 eV of the edge.", "Spin–orbit coupling on its heavy atoms can change the masses markedly.", "Values are capped at 50 mₑ. A heavier mass is only rough, and the interpolation's noise can make it far too light.", "Coordinates of k are in the reciprocal axes of the conventional cell.", "The remaining notes are on the crystal's structure and ground state.", "Nearly all the compounds of Ra from which the hull is built are copies of like elements' compounds, so a missing competing phase is likelier than usual.", "The gap in r²SCAN is typically 20 to 30% too narrow, by our tests.", "With spin–orbit coupling a gap in r²SCAN is usually too narrow, so it needn't be nearer the real one than the gap without."], "caution": "Some of these results are doubtful; see the notes after them.", "structure": {"cell": {"a": 5.562, "b": 15.816, "c": 7.363}, "sites": [["Ra", "4c", 0, 0.2813, 0.25], ["Pb", "4c", 0, 0.5735, 0.25], ["Si", "8f", 0, 0.102, 0.5301], ["O", "4a", 0, 0, 0], ["O", "4c", 0, 0.8791, 0.25], ["O", "16h", 0.241, 0.1443, 0.05]], "relaxed_in": "r²SCAN", "starting_structure": "a guess, made by putting other elements into another crystal's structure, with its cell estimated from like compounds, by learned potentials and a fit to DFT's volumes"}, "values": {"electron_mass_mₑ": 0.82, "electron_masses_by_direction_mₑ": {"along a": 0.62, "along c": 0.74, "along b": 1.4}, "electron_density_of_states_mass_mₑ": 1.3, "effective_density_of_conduction_states_at_300_K_per_cm3": 3.8e+19, "conduction_bottom_at": "near k = (0, 1, 0.24)", "distance_to_the_next_conduction_band_eV": 0.28, "hole_mass_mₑ": 3.5, "hole_masses_by_direction_mₑ": {"along a": 1.3, "along c": 12, "along b": "over 50"}, "hole_density_of_states_mass_mₑ": 8.4, "effective_density_of_valence_states_at_300_K_per_cm3": 6.1e+20, "valence_top_at": "zone-boundary point k = (0.5, 0.5, 0)", "distance_to_the_next_valence_band_eV": 0.0}, "ground_state": {"method": "r²SCAN", "program": "dft", "energy_above_hull_meV_per_atom": 0, "magnetic_order": "none"}, "notes_on_the_results": {"notes": ["Holes, whose edge lies at the zone-boundary point k = (0.5, 0.5, 0): 1.32 mₑ along a, 11.8 along c and 56 along b, with a harmonic mean of 3.48. Their density-of-states mass, with all bands and valleys, is 8.41 mₑ. At the edge's own wavevector, the next band lies 0.18 eV lower. Among the states within 0.1 eV of the edge, that vertical distance falls to zero."], "on_the_method": {"known_error": "We have no test on bands as narrow as its holes', whose masses depend strongly on the functional, and whose real carriers often hop as small polarons."}}, "run_times": {"this_property": ["r²SCAN single point with band energies, 6 runs (20 atoms, 36 k-points): from 10 s (bands at 37 k-points) to 42 s (bands at 320 k-points) on 16 vCPUs, summing to 2.9 min.", "r²SCAN single point with band energies (20 atoms, 36 k-points, bands at 2 k-points): 20 s on 4 vCPUs (Intel Xeon).", "BoltzTraP2, band interpolation and Boltzmann transport (20 atoms, 7 bands, 506 irreducible k-points): 11 s on 4 vCPUs (AMD EPYC).", "Together these used 48 vCPU-minutes."]}}